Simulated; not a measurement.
{"formula": "Ba4YIr3O12", "space_group": "C2/m", "property": "magnetic ordering temperature, exchange couplings and magnons", "method": {"name": "r²SCAN fit to collinear orders' energies, with a classical Monte Carlo", "program": "The DFT code and UppASD 6.0.2", "known_error": "On insulators in our tests, it came within a quarter of the measured ordering temperature for 8 of 17, and was mostly too high."}, "notes": ["These values belong to the calculated collinear order, which may well not be the real one, and another order would have others.", "The couplings are from the energies of collinear orders, with the relaxed crystal held. 19 runs were made, in cells of up to 40 atoms. The k-meshes have 72 to 147 points.", "The model leaves out anisotropy, which can hold a collinear order against a small gain.", "The Curie–Weiss temperature is much rougher than an ordering temperature, and can have the wrong sign where couplings compete.", "A coupling's neighbours are the number of such pairs that an atom of its first site has, on average.", "With the same couplings, quantum spins S would have mean-field and Curie–Weiss temperatures (S + 1)/S times as large as these classical ones.", "An element's sites are numbered as they come in the structure.", "The values leave out spin–orbit coupling.", "The remaining notes are on the crystal's structure and ground state.", "The ground state's two gaps alone don't show whether spin–orbit coupling has inverted the bands.", "The magnetic orders were compared without spin–orbit coupling, which is strong on Ir, and can change which is lowest.", "r²SCAN can choose the wrong magnetic order, or give one to a crystal that really has none."], "caution": "Some of these results are doubtful; see the notes after them.", "values": {"neel_temperature_K": null, "mean_field_temperature_K": null, "curie_weiss_temperature_K": -3.9, "model_keeps_the_order": false, "magnon_bandwidth_meV": null, "mean_spins_with_what_they_induce_μB": {"Ir2": 1.0}, "chief_couplings": [{"pair": "Ir2–Ir2", "distance_Å": 5.04, "neighbours": 1, "spins": "opposed", "J_meV": -11.9}, {"pair": "Ir2–Ir2", "distance_Å": 5.8, "neighbours": 1, "spins": "opposed", "J_meV": -1.8}, {"pair": "Ir2–Ir2", "distance_Å": 5.83, "neighbours": 2, "spins": "opposed", "J_meV": 1.5}, {"pair": "Ir2–Ir2", "distance_Å": 5.86, "neighbours": 4, "spins": "parallel", "J_meV": 1.8}, {"pair": "Ir2–Ir2", "distance_Å": 5.93, "neighbours": 2, "spins": "parallel", "J_meV": 1.0}, {"pair": "Ir2–Ir2", "distance_Å": 8.24, "neighbours": 1, "spins": "opposed", "J_meV": 0.7}]}, "structure": {"cell": {"a": 10.121, "b": 5.928, "c": 10.431, "beta": 110.66}, "sites": [["Ba", "4i", 0.1278, 0, 0.3859], ["Ba", "4i", 0.2833, 0, 0.8586], ["Y", "2a", 0, 0, 0], ["Ir", "2d", 0, 0.5, 0.5], ["Ir", "4i", 0.4217, 0, 0.2421], ["O", "4i", 0.2286, 0, 0.1189], ["O", "4i", 0.3798, 0, 0.6186], ["O", "8j", 0.0321, 0.2613, 0.8645], ["O", "8j", 0.1153, 0.2608, 0.6315]], "relaxed_in": "r²SCAN", "starting_structure": "a guess, made by putting other elements into another crystal's structure, and relaxing or resizing it with learned potentials"}, "ground_state": {"method": "r²SCAN", "program": "dft", "energy_above_hull_meV_per_atom": 0, "magnetic_order": "antiferromagnetic"}, "notes_on_the_results": {"notes": ["They are fitted to E = −Σ J e·e over pairs of unit vectors, so a positive J favours parallel spins. There are 8 couplings, out to 8.2 Å, which take in those of longer bonds. Of the couplings, 2 are too small to tell from none, and taken as none. The fit has no separate term for one bond within that reach. The fit misses the energies by 0.36 meV per spin, where those energies span 22 meV per spin. With only 7 of the couplings it misses by 0.54, so the others may be standing in for something else, and the results are rough. In this method it is a metal, whose couplings can reach much further than these cells show, so the fit is rougher than an insulator's. One of the orders lies 1.5 meV per spin below the calculated order.", "All of one atom's couplings add up to: Ir2 +19.1 meV. In such a sum each counts as positive where it favours this order. In the model, parallel spins lie 10 meV per spin above this order, with the structure held.", "Cooled in UppASD, the model ends in another collinear order, 1.9 meV per spin below this order. That gain is 16.5% of the cooled state's energy. In that state the Ir2–Ir2 pairs at 5.80 Å that are opposed in this order have a mean cosine of +1.00, and the Ir2–Ir2 pairs at 5.83 Å that are opposed in this order have a mean cosine of +1.00.", "In a classical Monte Carlo (UppASD) the cooled state orders at 49 K, against 88 K in mean field. Since that state isn't the collinear order that was calculated, neither of its temperatures is given as a value. Moments this small change their size as they turn, which the model leaves out, so the temperatures may be wrong by a factor of two or more.", "The remaining notes are on the crystal's structure and ground state.", "Without a U, the gap in r²SCAN of a compound with moments on an open d shell can be several times too narrow."]}, "run_times": {"this_property": ["r²SCAN single point, 22 runs (spin-polarised): from 22 s (20 atoms, 147 k-points) to 89 s (40 atoms, 80 k-points) on 16 vCPUs (AMD EPYC), summing to 20 min.", "UppASD, classical Heisenberg Monte Carlo temperature scan with the model's ground state (2 spins and 11 couplings per cell, supercells of some thousands of spins): 22 s on 16 vCPUs (AMD EPYC).", "Together these used 5.4 vCPU-hours."]}}